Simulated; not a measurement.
{"formula": "K3NaOsO6", "space_group": "R-3c", "property": "effective masses", "method": {"name": "r²SCAN without spin–orbit coupling or phonons, as the bare bands' conductivity masses, averaged over each edge's carriers at 300 K", "program": "The DFT code and BoltzTraP2 26.3.1"}, "notes": ["A carrier's mass is the harmonic mean over directions.", "The distance to the next band is the least at one k-point, among the states within 0.1 eV of the edge.", "Spin–orbit coupling on its heavy atoms can change the masses markedly.", "Coordinates of k are in the reciprocal axes of the conventional cell.", "The remaining notes are on the crystal's structure and ground state.", "The gap in r²SCAN is typically 20 to 30% too narrow, by our tests."], "caution": "Some of these results are doubtful; see the notes after them.", "structure": {"cell": {"a": 10.171, "c": 11.664}, "sites": [["K", "18e", 0.353, 0, 0.25], ["Na", "6a", 0, 0, 0.25], ["Os", "6b", 0, 0, 0], ["O", "36f", 0.016, 0.1554, 0.407]], "relaxed_in": "r²SCAN", "starting_structure": "a guess, made by putting other elements into another crystal's structure, and relaxing or resizing it with learned potentials"}, "values": {"electron_mass_mₑ": 4.0, "electron_masses_by_direction_mₑ": {"in the ab plane": 46, "along c": 1.4}, "electron_density_of_states_mass_mₑ": 13, "effective_density_of_conduction_states_at_300_K_per_cm3": 1.2e+21, "conduction_bottom_at": "zone-boundary point k = (0.5, 0.5, 0)", "distance_to_the_next_conduction_band_eV": 0.02, "hole_mass_mₑ": 12, "hole_masses_by_direction_mₑ": {"in the ab plane": 12, "along c": 10}, "hole_density_of_states_mass_mₑ": 16, "effective_density_of_valence_states_at_300_K_per_cm3": 1.7e+21, "valence_top_at": "near k = (0, 0, 1.29)", "distance_to_the_next_valence_band_eV": 0.0}, "ground_state": {"method": "r²SCAN", "program": "dft", "energy_above_hull_meV_per_atom": 0, "magnetic_order": "none"}, "notes_on_the_results": {"on_the_method": {"known_error": "We have no test on bands as narrow as its electrons' and holes', whose masses depend strongly on the functional, and whose real carriers often hop as small polarons."}}, "run_times": {"this_property": ["r²SCAN single point with band energies, 5 runs (22 atoms, 32 k-points): from 6 s (bands at 26 k-points) to 28 s (bands at 320 k-points) on 16 vCPUs, summing to 85 s.", "r²SCAN single point with band energies (22 atoms, 32 k-points, bands at 1 k-point): 7 s on 4 vCPUs (Intel Xeon).", "BoltzTraP2, band interpolation and Boltzmann transport (22 atoms, 12 bands, 420 irreducible k-points): 7 s on 4 vCPUs (AMD EPYC).", "Together these used 24 vCPU-minutes."]}}